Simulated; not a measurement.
{"series": "O replaced by 2 Cl, on bare MgO(100)", "what_changes": "the coverage", "about": "These values are gathered from the members' own records, and the series may have further members that aren't given here. A pair of members is compared in the methods that have both. The methods disagree on it if two put it in opposite orders, each by more than any stated margin, and it's otherwise too close to tell if one is within that margin. Signs are counted likewise. A percentage is null where the mean size is within the margin. Agreement between methods doesn't show that they're right.", "quantities": [{"quantity": "the mean energy of O(surface) + 2 HCl(g) → 2 Cl(surface) + H₂O(g), in eV", "methods_and_checks": ["r²SCAN+rVV10, on the lowest structures that a search on learned potentials and DFT's relaxations found. A mean or a change counts from the starting surface. RPBE, rev-vdW-DF2 and HSE06 are single points on the r²SCAN+rVV10 structures and lattice, and of those only rev-vdW-DF2 has dispersion. The cell keeps the untreated lattice, so a modified layer can be strained. Energies have no zero-point, thermal or spin–orbit terms, and none is a barrier. These values haven't been checked against measurements."], "members": [{"member": "0.7 per nm², or 1/16 for each (1×1) cell of the unreconstructed face", "note": "The added atoms lie on the surface, and break none of its back bonds.", "r²SCAN+rVV10": -0.89, "RPBE": -0.43, "rev-vdW-DF2": -0.67, "HSE06": -0.77}, {"member": "2.8 per nm², or 1/4 for each (1×1) cell of the unreconstructed face", "note": "Back bonds broken in the cell, besides those of the atoms that were exchanged: 2. Added atoms that lie beneath a neighbour: 0. Atoms other than H, N, O, S and halogens that lie over 1.2 Å from the starting places that they best match: 1 Mg (up to 5.6 Å; 1 lifted by over 1.5 Å, and at most 2.4). New bonds among the surface's own atoms: 1 Mg–O.", "r²SCAN+rVV10": -1.21, "RPBE": -0.68, "rev-vdW-DF2": -0.99, "HSE06": -1.06}, {"member": "5.7 per nm², or 1/2 for each (1×1) cell of the unreconstructed face", "note": "Back bonds broken in the cell, besides those of the atoms that were exchanged: 6. Added atoms that lie beneath a neighbour: 6. Atoms other than H, N, O, S and halogens that lie over 1.2 Å from the starting places that they best match: 6 Mg (up to 5.4 Å; 6 lifted by over 1.5 Å, and at most 2.5). New bonds among the surface's own atoms: 2 Mg–O.", "r²SCAN+rVV10": -1.16, "RPBE": -0.63, "rev-vdW-DF2": -0.98, "HSE06": -0.96}], "agreement": {"margin": 0.03, "all methods": {"on_each_member's_sign": {"agree": 3, "disagree": 0}, "on_each_pair's_order": {"agree": 2, "disagree": 0, "too_close_to_tell": 1}}, "RPBE against r²SCAN+rVV10": {"on_each_member's_sign": {"agree": 3, "disagree": 0}, "on_each_pair's_order": {"agree": 3, "disagree": 0}, "mean_difference": 0.507, "mean_absolute_difference_as_percent_of_the_mean_size": 46.6, "mean_absolute_difference_in_changes_between_members_as_percent_of_their_mean_size": 21.9}, "rev-vdW-DF2 against r²SCAN+rVV10": {"on_each_member's_sign": {"agree": 3, "disagree": 0}, "on_each_pair's_order": {"agree": 2, "disagree": 0, "too_close_to_tell": 1}, "mean_difference": 0.207, "mean_absolute_difference_as_percent_of_the_mean_size": 19.0, "mean_absolute_difference_in_changes_between_members_as_percent_of_their_mean_size": 12.5}, "HSE06 against r²SCAN+rVV10": {"on_each_member's_sign": {"agree": 3, "disagree": 0}, "on_each_pair's_order": {"agree": 3, "disagree": 0}, "mean_difference": 0.157, "mean_absolute_difference_as_percent_of_the_mean_size": 14.4, "mean_absolute_difference_in_changes_between_members_as_percent_of_their_mean_size": 25.0}}}, {"quantity": "the rise of the vacuum level over the slab's inside, in eV", "methods_and_checks": [{"for": ["0.7 per nm², or 1/16 for each (1×1) cell of the unreconstructed face"], "about": "r²SCAN+rVV10, on the lowest structures that a search on learned potentials and DFT's relaxations found. A mean or a change counts from the starting surface. RPBE, rev-vdW-DF2 and HSE06 are single points on the r²SCAN+rVV10 structures and lattice, and of those only rev-vdW-DF2 has dispersion. The cell keeps the untreated lattice, so a modified layer can be strained. Energies have no zero-point, thermal or spin–orbit terms, and none is a barrier. These values haven't been checked against measurements."}, {"for": ["2.8 per nm², or 1/4 for each (1×1) cell of the unreconstructed face", "5.7 per nm², or 1/2 for each (1×1) cell of the unreconstructed face"], "about": "r²SCAN+rVV10, on the lowest structures that a search on learned potentials and DFT's relaxations found. A mean or a change counts from the starting surface. RPBE, rev-vdW-DF2 and HSE06 are single points on the r²SCAN+rVV10 structures and lattice, and of those only rev-vdW-DF2 has dispersion. The cell keeps the untreated lattice, so a modified layer can be strained. Energies have no zero-point, thermal or spin–orbit terms, and none is a barrier. These values haven't been checked against measurements. A rebuilt layer's shift of levels depends on the structure that its search ended in, which all the methods share. In 76 such layers a second search moved it by a mean 22% (0.24 eV) in r²SCAN+rVV10, and by up to 2 eV, with a change of sign. It moved 78 plain overlayers' shifts by a mean 4%, and seven of those by 0.05 to 0.5 eV."}], "members": [{"member": "0.7 per nm², or 1/16 for each (1×1) cell of the unreconstructed face", "r²SCAN+rVV10": 1.07, "RPBE": 1.06, "rev-vdW-DF2": 1.03, "HSE06": 1.11}, {"member": "2.8 per nm², or 1/4 for each (1×1) cell of the unreconstructed face", "r²SCAN+rVV10": 2.34, "RPBE": 2.31, "rev-vdW-DF2": 2.23, "HSE06": 2.44}, {"member": "5.7 per nm², or 1/2 for each (1×1) cell of the unreconstructed face", "r²SCAN+rVV10": 2.18, "RPBE": 2.16, "rev-vdW-DF2": 2.06, "HSE06": 2.31}], "agreement": {"margin": 0.03, "all methods": {"on_each_member's_sign": {"agree": 3, "disagree": 0}, "on_each_pair's_order": {"agree": 3, "disagree": 0}}, "RPBE against r²SCAN+rVV10": {"on_each_member's_sign": {"agree": 3, "disagree": 0}, "on_each_pair's_order": {"agree": 3, "disagree": 0}, "mean_difference": -0.02, "mean_absolute_difference_as_percent_of_the_mean_size": 1.1, "mean_absolute_difference_in_changes_between_members_as_percent_of_their_mean_size": 1.6}, "rev-vdW-DF2 against r²SCAN+rVV10": {"on_each_member's_sign": {"agree": 3, "disagree": 0}, "on_each_pair's_order": {"agree": 3, "disagree": 0}, "mean_difference": -0.09, "mean_absolute_difference_as_percent_of_the_mean_size": 4.8, "mean_absolute_difference_in_changes_between_members_as_percent_of_their_mean_size": 6.3}, "HSE06 against r²SCAN+rVV10": {"on_each_member's_sign": {"agree": 3, "disagree": 0}, "on_each_pair's_order": {"agree": 3, "disagree": 0}, "mean_difference": 0.09, "mean_absolute_difference_as_percent_of_the_mean_size": 4.8, "mean_absolute_difference_in_changes_between_members_as_percent_of_their_mean_size": 7.1}}}, {"quantity": "the energy to take off MgCl₂(g), in eV", "methods_and_checks": ["r²SCAN+rVV10. Each value is one local removal from the lowest structure that a search found, with ligands from within 5 Å. What stays behind was only relaxed, so a value is an upper bound, and can jump by several eV between members with the atom that was within reach and how well its hole heals. All the methods share those structures, so their agreement doesn't make such a jump a trend in etching. None has been checked against a measurement. RPBE, rev-vdW-DF2 and HSE06 are single points on the r²SCAN+rVV10 structures and lattice, and of those only rev-vdW-DF2 has dispersion. The cell keeps the untreated lattice, so a modified layer can be strained. Energies have no zero-point, thermal or spin–orbit terms, and none is a barrier."], "members": [{"member": "0.7 per nm², or 1/16 for each (1×1) cell of the unreconstructed face", "note": "Bonds cut: 3 Mg–O and 4 Mg–Cl. It had 2 of its 2 ligands already.", "r²SCAN+rVV10": 5.88, "RPBE": 4.18, "rev-vdW-DF2": 5.26, "HSE06": 5.12}, {"member": "2.8 per nm², or 1/4 for each (1×1) cell of the unreconstructed face", "note": "Bonds cut: 1 Mg–O and 3 Mg–Cl. It had 2 of its 2 ligands already.", "r²SCAN+rVV10": 2.57, "RPBE": 1.13, "rev-vdW-DF2": 2.18, "HSE06": 1.9}, {"member": "5.7 per nm², or 1/2 for each (1×1) cell of the unreconstructed face", "note": "Bonds cut: 1 Mg–O and 6 Mg–Cl. It had 2 of its 2 ligands already.", "r²SCAN+rVV10": 3.6, "RPBE": 1.93, "rev-vdW-DF2": 3.2, "HSE06": 2.73}], "agreement": {"margin": 0.03, "all methods": {"on_each_member's_sign": {"agree": 3, "disagree": 0}, "on_each_pair's_order": {"agree": 3, "disagree": 0}}, "RPBE against r²SCAN+rVV10": {"on_each_member's_sign": {"agree": 3, "disagree": 0}, "on_each_pair's_order": {"agree": 3, "disagree": 0}, "mean_difference": -1.6, "mean_absolute_difference_as_percent_of_the_mean_size": 39.9, "mean_absolute_difference_in_changes_between_members_as_percent_of_their_mean_size": 7.9}, "rev-vdW-DF2 against r²SCAN+rVV10": {"on_each_member's_sign": {"agree": 3, "disagree": 0}, "on_each_pair's_order": {"agree": 3, "disagree": 0}, "mean_difference": -0.47, "mean_absolute_difference_as_percent_of_the_mean_size": 11.7, "mean_absolute_difference_in_changes_between_members_as_percent_of_their_mean_size": 6.9}, "HSE06 against r²SCAN+rVV10": {"on_each_member's_sign": {"agree": 3, "disagree": 0}, "on_each_pair's_order": {"agree": 3, "disagree": 0}, "mean_difference": -0.767, "mean_absolute_difference_as_percent_of_the_mean_size": 19.1, "mean_absolute_difference_in_changes_between_members_as_percent_of_their_mean_size": 6.0}}}]}